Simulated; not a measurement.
{"property": "segregation of a dopant, solute or vacancy to a planar fault", "host": "Ge", "host_structure": "diamond-cubic", "fault": "intrinsic stacking fault on (1 1 1)", "guest": "interstitial Au, at a charge of +1", "series": ["Interstitials at the intrinsic stacking fault on (1 1 1) in diamond-cubic Ge"], "definition": "A segregation energy is that of the cell with the guest at a site, less that with it at the reference, 11.5 Å from the fault's middle. A negative one means that the fault binds the guest. The cell has a uniform background of opposite charge, and no free carriers. The record is for this charge alone, which needn't be the stable one.", "method": "r²SCAN in VASP 6.6.1, with plane waves and PAW, in a fixed periodic cell of 192 sites, in which the faults lie 26 Å apart and the guest 13.9 Å from its images. The learned potential PET-MAD, which knows no charge, relaxed 16 starts, in the empty spheres and bonds near the fault and far from it. r²SCAN relaxed every atom from 14 starts, among them the potential's lowest forms, shaken and without symmetry. It took the PAW files Ge and Au, and our own optimiser moved the atoms. Any Bader charges are critic2's, on VASP's grid, and any moments are within the PAW spheres. The plane waves had a cutoff of 350 eV, with Gaussian smearing of 0.01 eV, and energies are taken to zero width. The k-mesh was 2×2×1, shifted off Γ. Each final structure was run with and without spin, unless it had closed shells and a gap of over 0.4 eV, and the lower state kept. HSE06 and PBEsol repeated the main sites as single points on r²SCAN's structures, at 350 and 350 eV. The structures were scaled by 1.004 for PBEsol, which brings the pure host to that functional's own volume. HSE06 began from r²SCAN's spin, at the one k-point (¼, ¼, ¼) and with a coarser grid for the orbitals, and its energies add r²SCAN's change from those to its own mesh and grid. There is no spin–orbit coupling, and no vibration or temperature. Neighbours are listed out to 3.00 Å, or to 1.22 times the nearest one's distance if that is more. The clean fault's and the perfect crystal's values are from smaller cells, with their own meshes and cutoffs. VASP's warning BRMIX is harmless where it comes from starting a charged cell with neutral atoms' densities.", "known_errors": "No segregation energy has been checked against a measurement. Wider or longer cells moved ten guests' energies by 0.003 eV (3%) on average, and at most by 0.019. A search with about three times the starts, and harder shakes, changed one of 32 cases drawn at random by over 0.01 eV: an interstitial H, by 0.08. None of those guests had a lone pair. Any checks and tests that are quoted were made in another program, our DFT code, on like cells. On 33 cases in semiconductors, the two programs' segregation energies differed on average by 0.005 eV (2%) in r²SCAN and 0.004 (2%) in HSE06, and at most by 0.04 of 1.5 eV.", "segregation_energy_on_the_lowest_site_found_in_the_fault's_own_layers_eV": {"r2SCAN": -0.271, "HSE06": -0.23, "PBEsol": -0.248}, "agreement": "The methods agree on the sign. They span 0.041, or 16% of their mean size.", "sites": [{"height_ang": 0.0, "segregation_energy_eV": {"r2SCAN": -0.271, "HSE06": -0.23, "PBEsol": -0.248}, "r2SCAN": {"neighbours_ang": "2 Ge at 2.540, 4 Ge at 2.549", "bader_charge_e": -0.5, "gap_on_a_mesh_that_misses_the_band_edges_eV": 0.65}}, {"height_ang": -1.64, "segregation_energy_eV": {"r2SCAN": -0.029}, "r2SCAN": {"neighbours_ang": "1 Ge at 2.523, 2 Ge at 2.535, 1 Ge at 2.547, 1 Ge at 2.563, 1 Ge at 2.574", "bader_charge_e": -0.5, "gap_on_a_mesh_that_misses_the_band_edges_eV": 0.69}}, {"height_ang": 1.64, "segregation_energy_eV": {"r2SCAN": 0.034}, "r2SCAN": {"neighbours_ang": "1 Ge at 2.681, 2 Ge at 2.688, 2 Ge at 2.696, 1 Ge at 2.700, 3 Ge at 3.170, 2 Ge at 3.178, 1 Ge at 3.183", "bader_charge_e": -0.2, "gap_on_a_mesh_that_misses_the_band_edges_eV": 0.26}}, {"height_ang": -3.22, "segregation_energy_eV": {"r2SCAN": -0.108}, "r2SCAN": {"neighbours_ang": "1 Ge at 2.534, 2 Ge at 2.542, 1 Ge at 2.547, 2 Ge at 2.555", "bader_charge_e": -0.4, "gap_on_a_mesh_that_misses_the_band_edges_eV": 0.71}}, {"height_ang": -4.62, "segregation_energy_eV": {"r2SCAN": 0.228}, "r2SCAN": {"neighbours_ang": "1 Ge at 2.564, 1 Ge at 2.579, 1 Ge at 2.625, 1 Ge at 2.644, 1 Ge at 2.780, 1 Ge at 2.875, 2 Ge at 2.909, 1 Ge at 2.942, 1 Ge at 3.030", "bader_charge_e": -0.3, "gap_on_a_mesh_that_misses_the_band_edges_eV": 0.53}}, {"height_ang": -4.93, "segregation_energy_eV": {"r2SCAN": -0.022}, "r2SCAN": {"neighbours_ang": "1 Ge at 2.540, 2 Ge at 2.547, 2 Ge at 2.551, 1 Ge at 2.557", "bader_charge_e": -0.4, "gap_on_a_mesh_that_misses_the_band_edges_eV": 0.79}}, {"height_ang": -11.5, "role": "the reference", "stands_at_eV": 0.0, "r2SCAN": {"neighbours_ang": "6 Ge at 2.548", "bader_charge_e": -0.4, "gap_on_a_mesh_that_misses_the_band_edges_eV": 0.78}}, {"height_ang": -11.5, "segregation_energy_eV": {"r2SCAN": 0.005}, "r2SCAN": {"neighbours_ang": "6 Ge at 2.548", "bader_charge_e": -0.4, "gap_on_a_mesh_that_misses_the_band_edges_eV": 0.79}}, {"height_ang": 13.13, "segregation_energy_eV": {"r2SCAN": 0.03}, "r2SCAN": {"neighbours_ang": "2 Ge at 2.541, 4 Ge at 2.547", "bader_charge_e": -0.4, "gap_on_a_mesh_that_misses_the_band_edges_eV": 0.76}}], "clean_fault_r2SCAN": {"energy_mJ_per_m2": 77.3, "expansion_along_the_normal_ang": 0.038, "volume_for_each_site_ang3": 22.94}, "perfect_crystal_r2SCAN": {"space_group": "Fd-3m (227)", "unstrained_cell_to_which_the_indices_refer": {"a_ang": 5.68, "b_ang": 5.68, "c_ang": 5.68, "alpha": 90.0, "beta": 90.0, "gamma": 90.0}, "bulk_modulus_at_fixed_shape_and_sites_GPa": 73, "unstrained_gap_on_its_own_denser_mesh_eV": 0.37}, "structures_r2SCAN": {"about": "The atoms are those nearest the guest, in Å from it, with z along the fault's normal.", "cell_ang": [[12.049, -6.957, 0.0], [0.0, 13.913, 0.0], [0.0, 0.0, 26.272]], "at_a_height_of_0.0_ang": ["Au 0.000 0.000 0.000", "Ge -2.163 -1.251 0.453", "Ge 2.165 1.250 -0.451", "Ge -2.167 1.264 -0.449", "Ge 2.167 -1.264 0.449", "Ge -0.010 2.510 0.448", "Ge 0.009 -2.510 -0.448", "Ge -2.034 1.176 -2.913", "Ge 0.000 2.351 2.913", "Ge 0.001 -2.351 -2.913", "Ge 2.036 -1.176 2.913", "Ge -2.033 -1.175 2.917", "Ge 2.035 1.175 -2.916", "Ge -2.004 -1.157 -3.709", "Ge 2.005 1.157 3.709", "Ge 0.000 2.314 -3.711", "Ge -2.002 1.158 3.711", "Ge 2.004 -1.158 -3.711", "Ge 0.003 -2.314 3.712"], "at_the_reference": ["Au 0.000 0.000 0.000", "Ge -1.079 1.890 1.325", "Ge 1.097 -1.878 1.325", "Ge 1.082 0.625 2.221", "Ge 1.075 -1.890 -1.330", "Ge -1.100 1.876 -1.330", "Ge -1.084 -0.625 -2.223", "Ge 2.965 1.712 -1.218", "Ge -2.970 -1.714 1.215", "Ge 0.992 2.925 -2.078", "Ge 3.029 -0.603 -2.077", "Ge -0.996 -2.926 2.074", "Ge -3.033 0.602 2.074", "Ge 3.038 1.755 1.252", "Ge -3.040 -1.755 -1.255"]}, "run_times": ["r²SCAN relaxation of the perfect crystal, in VASP (2 atoms): 169 s on 16 vCPUs (AMD EPYC).", "r²SCAN relaxation of a fault, with single points of it and of the perfect crystal, in VASP (16 atoms): 243 s on 32 vCPUs (AMD EPYC).", "a search of a guest's sites and forms on the learned potential PET-MAD (192 atoms): 107 s on 16 vCPUs (Intel Xeon).", "r²SCAN runs of the wide cell without a guest, in VASP, 2 runs (192 atoms): 630 to 1,916 s each on 32 vCPUs (AMD EPYC, Intel Xeon).", "r²SCAN relaxation and single point of a guest at one site, in VASP, 14 runs (193 atoms): 1,628 to 7,106 s each on 32 vCPUs (AMD EPYC, Intel Xeon).", "HSE06 single points on r²SCAN's structures, in VASP, 2 runs (193 atoms): 2,512 to 3,906 s each on 32 vCPUs (AMD EPYC).", "PBEsol search for the perfect crystal's volume, in VASP (2 atoms): 15 s on 16 vCPUs (AMD EPYC).", "PBEsol single points on r²SCAN's structures, in VASP, 2 runs (193 atoms): 327 to 1,102 s each on 32 vCPUs (AMD EPYC)."]}